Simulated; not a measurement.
{"material": "amorphous Si₉₁Y₉ oxide", "family": "silicate, aluminate and oxynitride glasses", "design": {"Al": 0, "Mg": 0, "Sr": 0, "La": 0, "Y": 9, "Sc": 0, "Ta": 0, "Ti": 0, "nitrogen": 0}, "nominal_atomic_percent": {"Si": 30.8, "Y": 3.05, "O": 66.16}, "method": "One small cell of this glass, which a learned potential quenched from the melt. r²SCAN in the DFT code relaxed the atoms without spin, in a cell whose volume the potential had set, and HSE06 was run on the result. A gap lies between a cell's highest filled and lowest empty levels at Γ, so tail and defect states count. The formation energy is from the elements' crystals and O₂ and N₂ molecules, with no correction. The quench is many orders of magnitude faster than any real melt's, and the glass has no hydrogen or pores, so a deposited film may be denser or lighter. This composition may crystallise or unmix when it is really melted.", "check_against_measurements": "None of these values has been checked against measurements.", "atoms_in_the_cell": {"O": 53, "Si": 25, "Y": 2}, "shows_crystalline_order": false, "formation_energy_ev_per_atom": -2.958, "r2scan_gap_ev": 5.238, "hse06_gap_ev": 6.298, "relaxation": {"converged": true, "steps": 7, "energy_change_ev": -0.153, "largest_force_left_ev_per_angstrom": 0.035}, "structure_from_the_learned_potential": {"cubic_cell_side_angstrom": 10.637, "positions_angstrom": {"O": [[9.931, 0.028, 0.193], [6.36, 1.625, 3.25], [1.852, 0.153, 6.993], [3.276, 6.632, 8.599], [5.429, 4.071, 2.513], [2.991, 8.718, 2.471], [9.311, 9.329, 8.705], [6.597, 4.26, 10.469], [7.251, 5.807, 6.533], [7.798, 1.825, 10.595], [2.464, 3.996, 0.224], [8.204, 5.632, 8.927], [1.222, 0.004, 1.954], [7.045, 9.495, 9.897], [7.313, 8.947, 7.096], [0.741, 2.227, 0.604], [7.643, 0.678, 7.968], [9.353, 4.128, 3.013], [3.676, 2.107, 2.809], [5.465, 2.014, 0.859], [9.688, 4.788, 6.923], [3.664, 9.117, 7.896], [3.12, 5.006, 3.519], [0.46, 8.679, 3.519], [6.338, 1.912, 6.046], [2.968, 6.716, 0.796], [8.692, 9.298, 2.418], [9.339, 6.758, 3.049], [8.856, 5.31, 0.809], [9.03, 8.581, 4.997], [5.53, 5.364, 4.696], [1.474, 5.343, 7.307], [0.885, 2.768, 6.77], [1.313, 9.696, 9.3], [7.018, 6.925, 0.252], [0.342, 3.802, 9.108], [7.173, 10.419, 4.842], [5.81, 2.281, 8.839], [0.624, 5.578, 1.632], [0.633, 2.561, 3.656], [2.168, 1.994, 8.954], [5.619, 7.653, 8.896], [5.006, 8.554, 0.742], [10.468, 0.988, 8.402], [4.813, 7.045, 6.541], [4.876, 6.724, 2.58], [0.833, 8.151, 1.033], [7.75, 3.375, 7.602], [1.371, 7.994, 7.413], [6.581, 7.809, 4.888], [9.478, 1.454, 2.239], [0.922, 6.512, 9.678], [8.587, 2.093, 4.567]], "Si": [[7.116, 1.391, 4.708], [9.673, 5.471, 2.165], [7.539, 8.97, 5.472], [9.487, 8.345, 3.439], [1.406, 9.051, 2.275], [1.703, 6.614, 8.252], [10.432, 10.294, 9.315], [7.784, 9.78, 8.393], [8.183, 4.915, 7.484], [0.408, 4.155, 7.502], [3.961, 7.673, 1.671], [1.506, 3.069, 10.014], [7.64, 5.495, 10.429], [1.223, 1.486, 7.707], [4.345, 7.625, 7.947], [0.096, 0.932, 1.301], [6.448, 2.64, 10.328], [6.855, 2.05, 7.606], [2.065, 9.411, 7.854], [9.701, 2.603, 3.471], [5.159, 2.466, 2.408], [6.061, 6.497, 5.679], [1.355, 6.666, 0.595], [4.674, 5.283, 3.333], [6.156, 8.133, 10.311]], "Y": [[2.114, 3.529, 2.405], [7.689, 0.209, 1.328]]}}, "structure_relaxed_by_dft": {"cubic_cell_side_angstrom": 10.637, "positions_angstrom": {"O": [[9.938, 0.042, 0.212], [6.407, 1.61, 3.267], [1.873, 0.165, 7.012], [3.252, 6.613, 8.587], [5.494, 4.066, 2.504], [2.977, 8.715, 2.459], [9.299, 9.368, 8.73], [6.575, 4.239, 10.441], [7.236, 5.799, 6.529], [7.846, 1.829, 10.502], [2.549, 3.919, 0.272], [8.182, 5.651, 8.924], [1.218, 0.021, 1.964], [6.995, 9.472, 9.869], [7.355, 8.903, 7.102], [0.757, 2.238, 0.631], [7.603, 0.668, 7.933], [9.376, 4.144, 3.017], [3.748, 2.078, 2.814], [5.591, 1.962, 0.9], [9.66, 4.726, 6.946], [3.67, 9.103, 7.92], [3.167, 4.998, 3.463], [0.44, 8.706, 3.508], [6.314, 1.948, 6.047], [2.937, 6.727, 0.778], [8.62, 9.332, 2.435], [9.305, 6.796, 2.974], [8.828, 5.254, 0.794], [9.03, 8.56, 4.976], [5.55, 5.383, 4.66], [1.428, 5.369, 7.278], [0.906, 2.775, 6.795], [1.306, 9.716, 9.298], [6.984, 6.905, 0.265], [0.41, 3.821, 9.138], [7.222, 10.441, 4.914], [5.763, 2.233, 8.855], [0.603, 5.579, 1.596], [0.622, 2.53, 3.721], [2.196, 1.985, 8.974], [5.609, 7.586, 8.878], [4.964, 8.546, 0.692], [10.478, 1.019, 8.415], [4.79, 7.029, 6.521], [4.897, 6.73, 2.527], [0.817, 8.163, 1.038], [7.689, 3.375, 7.67], [1.381, 8.018, 7.407], [6.573, 7.828, 4.893], [9.462, 1.479, 2.244], [0.91, 6.531, 9.661], [8.584, 2.133, 4.592]], "Si": [[7.129, 1.404, 4.745], [9.666, 5.475, 2.137], [7.559, 8.962, 5.478], [9.472, 8.371, 3.408], [1.396, 9.067, 2.268], [1.682, 6.628, 8.232], [10.435, 10.329, 9.333], [7.774, 9.778, 8.39], [8.156, 4.903, 7.495], [0.408, 4.148, 7.533], [3.935, 7.665, 1.649], [1.56, 3.062, 10.045], [7.616, 5.481, 10.423], [1.248, 1.497, 7.732], [4.328, 7.6, 7.933], [0.09, 0.957, 1.316], [6.471, 2.62, 10.3], [6.8, 2.046, 7.612], [2.077, 9.425, 7.864], [9.707, 2.619, 3.498], [5.212, 2.47, 2.42], [6.057, 6.499, 5.667], [1.328, 6.684, 0.582], [4.708, 5.287, 3.286], [6.123, 8.104, 10.286]], "Y": [[2.154, 3.465, 2.451], [7.653, 0.301, 1.342]]}}, "run_times": ["a learned potential's quench at 7 K/ps in LAMMPS, 4 melts to a run, 4 runs (399 atoms): 3,320 to 3,396 s each on 4 vCPUs (AMD EPYC).", "a learned potential's quench of 6 small cells in LAMMPS (80 atoms): 174 s on 4 vCPUs (AMD EPYC).", "r²SCAN relaxation, 6 runs (80 to 82 atoms): 32 to 59 s each on 16 vCPUs (AMD EPYC, Intel Xeon).", "r²SCAN single point, 6 runs (80 to 82 atoms): 6 to 17 s each on 16 vCPUs (AMD EPYC).", "HSE06 single point, 6 runs (80 to 82 atoms): 14 to 21 s each on 16 vCPUs (AMD EPYC, Intel Xeon)."]}